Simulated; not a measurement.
{"formula": "Ir2SnP", "space_group": "P2_1/c", "property": "Bader charges", "method": {"name": "r²SCAN, with Bader's analysis of the density", "program": "our DFT code", "known_error": "In our tests on over 100 crystals, our DFT code's and VASP's mean charges of an element differed by 0.01 e in the median, and by about 0.3 e at most, in perchlorates, where our DFT code's match a calculation with all the electrons."}, "notes": ["Sites are numbered by element in the order of the structure's list, and are given only where an element's atoms differ by 0.05 e or more.", "A Bader charge is not an oxidation state: in a salt it's usually smaller, and in an alloy it also counts how the atoms share the space.", "Our own script averages the atoms' charges, and gives any maximum of the density on a bond between two like atoms of a non-metal or metalloid to those atoms.", "Electrons between the atoms, as in an electride, count as an atom's unless the density has a maximum there.", "The values leave out spin–orbit coupling."], "caution": "The crystal's structure or ground state is in some doubt; see the notes after the results.", "values": {"mean_charges_e": {"Ir": -0.52, "Sn": 0.85, "P": 0.2}, "charges_of_unlike_sites_e": {"Ir1": -0.39, "Ir2": -0.65}, "mean_basin_volumes_Å3": {"Ir": 18.6, "Sn": 17.5, "P": 12.9}}, "structure": {"cell": {"a": 7.339, "b": 6.603, "c": 5.58, "beta": 91.08}, "sites": [["Ir", "4e", 0.0888, 0.1882, 0.5574], ["Ir", "4e", 0.3282, 0.7216, -0.0054], ["Sn", "4e", 0.3778, 0.1009, 0.2123], ["P", "4e", 0.1179, 0.5931, 0.2827]], "relaxed_in": "r²SCAN", "starting_structure": "a guess, made by putting other elements into another crystal's structure, and relaxing or resizing it with learned potentials"}, "ground_state": {"method": "r²SCAN", "program": "our DFT code", "energy_above_hull_meV_per_atom": 2, "magnetic_order": "none"}, "notes_on_the_results": {"notes": ["The remaining notes are on the crystal's structure and ground state.", "The crystal's relaxation moved far from the starting structure.", "The ground state's bands, in r²SCAN, touch or overlap only slightly, and that functional can close a real gap."]}, "run_times": {"this_property": ["Our DFT code, r²SCAN single point with Bader charges (16 atoms, 336 k-points): 32 s on 16 vCPUs (AMD EPYC)."]}}